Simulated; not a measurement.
{"reaction": "MoOCl4 + HBr → Mo(OH)BrCl4", "what": "Addition in the gas: the H–Br bond of HBr adds across Mo=O, with Br going to Mo.", "about": "One reaction of two uncharged molecules in the gas. The first is a precursor for atomic layer or chemical vapour deposition, a fragment of one or the product of its earlier exchanges, and the other a co-reactant, etchant, by-product or radical that it may meet. Such reactions run where doses overlap, and are only analogues of those on a surface. The reaction was listed by rule, so the same pair may react faster in another way, and its molecules may never have been made. Each is taken as a monomer, though some, such as BH3 and many of Al's, dimerise. Formulas show which atoms are joined, and no multiple bonds.", "method": {"program": "PySCF 2.15.1, in Gaussian basis sets with density fitting. Elements beyond Kr have scalar-relativistic core potentials, and lighter ones no relativity.", "search": "The learned potential OrbMol-v2 searched each molecule's shapes, conformers and spins. It sought the path from random guesses with the bonds half made, and by drawing the free molecules together, and followed each saddle down on both sides. Isomers of one complex are taken to interconvert freely.", "structures": "The lowest few forms of each molecule and the lowest path's saddles were relaxed in ωB97X-D3(BJ), in def2-TZVP with def2-SVP on C and H. So were that path's intermediates, and the reactants' complex and the deepest one where the potential binds them by over 34 kJ/mol, in one whole spin. That functional also gave the harmonic vibrations (by finite differences), the dipoles, the Mayer bond orders and the Hirshfeld charges, whose free atoms are spherical, spin-restricted Hartree–Fock ones.", "energies": "Single points on those structures in def2-TZVPD, with no counterpoise correction. ωB97M-V is the main method, and each molecule has the spin that is lowest in it. Open shells are unrestricted, and so is a singlet saddle, pair's complex or molecule with a partly filled d shell, where ωB97X-D3(BJ) finds that lower. Those states were tested for stability only in that functional, from which the others start. The d⁰ molecules of Cr, Ru and Os were tested too, unless a doubt says otherwise, but are taken as open shells only where all four functionals prefer that by 8 kJ/mol or more, since exact exchange favours it. Other singlet molecules are restricted and untested. r²SCAN has no exact exchange, and usually puts barriers too low. Spin–orbit coupling is left out, but for the levels of free O, OH and halogen atoms, which are from separate first-order PBE0 runs in our DFT code.", "CCSD(T)": "On restricted Hartree–Fock orbitals with a frozen core, in def2-TZVPP, plus MP2's change on going to def2-QZVPP. It isn't extrapolated to a complete basis. Transition metals' outer s and p shells, and the d shells of Ga to Br and In to I, are correlated in these valence bases with no counterpoise correction, which overbinds their saddles and complexes (by up to 26 kJ/mol, or 39%, in a few tests in MP2).", "thermal_terms": "Ideal gases at 1 bar, of rigid rotors with unscaled harmonic vibrations, each in one conformer. The entropy of modes under about 100 cm⁻¹ is damped by Grimme's formula. All the methods share these terms.", "rates": "Transition-state theory from the free reactants over each saddle, with Eckart's tunnelling. That is in series with their meeting, as hard spheres 5 Å across, and with the products' parting, by detailed balance with such a meeting (or for a single product, with its falling apart at kT/h). They're forward rates, in the limit of high pressure, with any complex in a steady state. An error of 10 kJ/mol changes one eightfold at 300 °C. The shared entropies' error can be tenfold too, and isn't in the spread."}, "known_errors": ["Against measurements on small molecules, ωB97M-V missed three of our five marks. Its reaction enthalpies are off by 7 kJ/mol on average (8%) in 27 cases with no transition metal, which passed, and by 20 (24%) in 14 with one, which missed. Its 16 rates of abstraction are off threefold on average, which passed. Its 12 other rates are off twentyfold, and their changes between like cases by 106%, which missed. The worst are its only two of transition metals: Ti(NMe2)4 with NH3 is ten million times too slow, for no known reason, and Fe(CO)4 with H2, which changes spin, 20,000 times too fast. Its 20 activation energies are off by 7 kJ/mol (42%), which missed. In that order CCSD(T), which lacks that Ti case, is off by 6%, 16%, elevenfold, eightfold and 21%. Four more cases have no calculated rate. Nearly all the rates are of silanes and germanes, and none is of Mo, W, Ru, Rh or Ir, nor of an exchange between centres, a silylation, an addition to an oxo or a transfer of O.", "In 47 random cases with a rate, most of them small, a separate search from other random starts gave one over ten times higher in 1 (2%), by 300,000 times, and over ten times lower in 2.", "DFT refines only the potential's lowest saddle for a stage, unless that fails. "], "molecules": {"MoOCl4": {"spin": "singlet", "charges_e": ["Mo +0.82"], "dipole_D": 0.01, "symmetry_number": 4}, "HBr": {"spin": "singlet", "reacting_bonds": ["H–Br 1.42 Å, order 0.99"], "dipole_D": 0.95, "symmetry_number": 1}, "Mo(OH)BrCl4": {"spin": "singlet", "reacting_bonds": ["Mo–Br 2.52 Å, order 1.04", "H–O 0.97 Å, order 0.91"], "charges_e": ["Mo +0.76"], "dipole_D": 1.65, "symmetry_number": 1}}, "the_parted_bond_in_the_product": "H–Br 2.53 Å, order 0.03", "reaction_enthalpy_at_298_K_kJ_mol": {"ωB97M-V": 88.1, "PW6B95-D3(BJ)": 61.9, "PBE0-D3(BJ)": 61.5, "r²SCAN-D4": 53.1, "CCSD(T)": 88.8, "range": "35.7 kJ/mol, 51% of their mean size", "signs": "agree"}, "of_which_zero_point_kJ_mol": 12.8, "reaction_entropy_at_298_K_J_mol_K": -136.1, "ωB97M-V_reaction_free_energy_at_1_bar_kJ_mol": {"100 °C": 139.3, "200 °C": 153.4, "300 °C": 167.5, "400 °C": 181.4}, "paths": [{"whole_spin": "singlet", "tries": 192, "path": "The lowest found. A lower one may exist.", "stages": [{"saddle_between": "the reactants' complex and the product, by descents in DFT", "imaginary_mode_cm-1": "1325i", "enthalpy_over_the_free_reactants_at_298_K_kJ_mol": {"ωB97M-V": 115.5, "PW6B95-D3(BJ)": 95.7, "PBE0-D3(BJ)": 89.3, "r²SCAN-D4": 79.1, "CCSD(T)": 107.9, "range": "36.4 kJ/mol, 37% of their mean size", "signs": "agree"}, "of_which_zero_point_kJ_mol": -0.7, "entropy_at_298_K_J_mol_K": -144.1, "parting": ["H–Br 1.70 Å, order 0.50"], "forming": ["Mo–Br 2.78 Å, order 0.67", "H–O 1.22 Å, order 0.42"], "charge_on_the_first_reactants_atoms_e": 0.02, "structure_Å": "Mo 0.00 0.00 0.00; Cl -0.71 1.67 1.36; Cl 1.56 -0.70 1.40; Cl 0.68 -1.33 -1.70; Cl 1.07 1.67 -1.16; O -1.40 -0.97 0.32; Br -2.10 0.73 -1.67; H -2.16 -0.50 -0.50"}]}], "rates": {"°C": [100, 200, 300, 400], "log10_rate_constant_cm3_per_molecule_and_s": {"ωB97M-V": [-29.6, -26.3, -24.0, -22.4], "PW6B95-D3(BJ)": [-26.8, -24.1, -22.2, -20.8], "PBE0-D3(BJ)": [-26.0, -23.4, -21.6, -20.3], "r²SCAN-D4": [-24.5, -22.2, -20.7, -19.5], "CCSD(T)": [-28.6, -25.4, -23.3, -21.8], "range": [5.1, 4.1, 3.3, 2.9]}, "ωB97M-V_log10_chance_per_collision": [-20.1, -16.8, -14.5, -13.0], "ωB97M-V_limited_at_300_°C_by": "a saddle", "ωB97M-V_tunnelling_factor_at_the_highest_saddle": [3.2, 2.0, 1.6, 1.4]}, "doubts": ["A single product has to lose its energy in collisions, so at a reactor's low pressure the rate can be far lower, or the product may fall apart in another way."], "run_times": ["search over shapes, conformers and spins, with the learned potential OrbMol-v2, 3 runs (2 to 8 atoms): 14 to 31 s each on 4 vCPUs (AMD EPYC).", "ωB97X-D3(BJ) relaxations and vibrations, and single points in four functionals, in PySCF, 2 runs (6 to 8 atoms): 326 to 1,336 s each on 8 vCPUs (AMD EPYC).", "ωB97X-D3(BJ) relaxations and vibrations, and single points in four functionals, in PySCF (2 atoms): 10 s on 4 vCPUs (AMD EPYC).", "search for a reaction's path, with the learned potential OrbMol-v2, 2 runs (8 atoms): 135 to 275 s each on 16 vCPUs (AMD EPYC).", "ωB97X-D3(BJ) saddle search and vibrations, and single points in four functionals, in PySCF (8 atoms): 3,309 s on 8 vCPUs (AMD EPYC).", "CCSD(T) in a triple-zeta basis, and MP2 in that and a quadruple-zeta one, in PySCF, 2 runs (8 atoms): 2,783 to 2,976 s each on 16 vCPUs (AMD EPYC, Intel Xeon).", "CCSD(T) in a triple-zeta basis, and MP2 in that and a quadruple-zeta one, in PySCF (6 atoms): 504 s on 8 vCPUs (AMD EPYC).", "CCSD(T) in a triple-zeta basis, and MP2 in that and a quadruple-zeta one, in PySCF (2 atoms): 6 s on 4 vCPUs (AMD EPYC)."]}